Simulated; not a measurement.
{"formula": "Mg4PdAg", "space_group": "F-43m", "property": "plasma frequency and Fermi velocity", "method": {"name": "r²SCAN", "program": "The DFT code and BoltzTraP2 26.3.1", "known_error": "In our tests on 28 metals, its plasma frequencies missed the measured ones by 13% in the median and were mostly too high, most of all in the magnets Fe and FeSn, at 1.7 and 2.6 times the measured."}, "notes": ["BoltzTraP2 interpolated the bands from 752 irreducible k-points. The sums over the Fermi surface are at 300 K, without spin–orbit coupling. The plasma frequency is Drude's, unscreened. All electrons are taken to have one mean free path λ, which isn't calculated. Correlations that make electrons heavier are left out."], "structure": {"cell": {"a": 12.218}, "sites": [["Mg", "16e", 0.1178, 0.1178, 0.1178], ["Mg", "24f", 0.3044, 0, 0], ["Mg", "24g", 0.5618, 0.25, 0.25], ["Pd", "16e", 0.9059, 0.9059, 0.9059], ["Ag", "16e", 0.3374, 0.3374, 0.3374]], "relaxed_in": "r²SCAN", "starting_structure": "a guess, made by putting other elements into another crystal's structure, and relaxing or resizing it with learned potentials"}, "values": {"plasma_frequency_eV": 4.79, "rms_fermi_velocity_1e5_m_per_s": 6.93, "resistivity_times_mean_free_path_1e-16_ohm_m2": 16.5}, "ground_state": {"method": "r²SCAN", "program": "dft", "energy_above_hull_meV_per_atom": 0, "magnetic_order": "none"}, "notes_on_the_results": {"notes": ["On their own k-mesh, these sums have 0.35 states per eV and atom at the Fermi level."]}, "run_times": {"this_property": ["r²SCAN single point with band energies, 12 runs (24 atoms, 5×5×5 k-mesh): from 8 s (bands at 16 k-points) to 5.1 min (bands at 320 k-points) on 16 vCPUs, summing to 28 min.", "BoltzTraP2, band interpolation and Boltzmann transport, 6 runs (24 atoms, 8 bands): from 6 s (16 irreducible k-points) to 16 s (752 irreducible k-points) on 4 vCPUs (AMD EPYC), summing to 54 s.", "Together these used 7.6 vCPU-hours."]}}